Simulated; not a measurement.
{"film": "amorphous InGaZnO₄ of low density (5.53 g/cm³)", "defect": "an oxygen vacancy", "series": "Oxygen vacancies in amorphous InGaZnO₄ of low density (5.53 g/cm³), from site to site", "method": "Plane-wave PAW DFT in our DFT code, at the one k-point (¼, ¼, ¼) and at the film's own fixed lattice. r²SCAN found the structures, with the middle of a smooth cutoff at 330 eV in the searches and then at 540 eV. HSE06, DD-PBE0 and HISS are single points at those structures, at 510 eV. DD-PBE0 has 1/ε∞ = 0.292 of exact exchange, by the film's calculated ε∞, and HISS is a double range-separated hybrid. An even number of electrons was relaxed without spin, and then tested for a lower magnetic state in r²SCAN, but in the hybrids only at saddles with a narrow gap. \"HSE06, relaxed\" is no single point, but has each structure converged again in HSE06. At each charge DFT relaxed starting structures about the site, and for a full shell that stayed there a learned potential proposed more. The lowest form at the site was taken, which needn't be the lowest in the cell. Where hops were searched, it then settled, step by step, into any lower minimum that it reaches with its electrons kept, either over less than 0.2 eV or, if that minimum is no hop away, by a way no higher than its lowest hop. Values are for the settled form unless they say otherwise. A vacancy lies at that O site of the perfect film which is left over when all O are matched to those by the least movement, so it can move while trapped electrons stay on some of the same metals. An ionised one often settles at another site, and its main level then includes that move. Annealing, which wasn't done, would let an ionised one find lower sites and the glass close up further about it, and so raise its levels. A hop moves an O or H by over 1.5 Å to another site, or changes what an H is bonded to. It keeps any trapped electrons at every minimum and saddle on its way, and in r²SCAN has a barrier back of at least 0.15 eV. Its barrier is r²SCAN's highest saddle over the start, with no zero-point energy or correction for images. Where it has several, those within 0.1 eV of that one were tested too, and some lower ones, as where its prefactor is large. Its rate adds the waiting time over any of them that lengthens the wait by a quarter or more in some method. An untested one may still be the slowest. A rate is along that one way, and counts no time in any minimum but the start. A hop's end may fall further. A single hop may be undone, so these aren't the activation energies of diffusion. Climbing-image nudged elastic bands (NEBs) ran towards the likeliest neighbouring minima. A saddle was sought at each hump, and any that converged was relaxed down both sides, until saddles, or NEBs with no hump, joined the two ends, or a few rounds had run. The lowest hops found are given, with each sort of end in turn. Rates are from harmonic transition-state theory with quantum modes and no thermal expansion, times Skodje and Truhlar's tunnelling factor for a parabolic barrier. A prefactor is one saddle's rate divided by exp(−barrier/kT), so it includes the zero-point energy, which the barrier leaves out. Every method's rate has r²SCAN's prefactor, in which any other mode within 15 cm⁻¹ of zero counts as 15. The modes are the whole cell's, at the lower cutoff. Structures and charges are r²SCAN's. In, Ga and Zn count as bonded to O within 2.65, 2.35 and 2.5 Å, and to H within 2.45, 2.2 and 2.25. A bond to O is broken or made if it passes that by 0.15 Å on both sides. Coordinates are in Å from the O, the vacant site, the H or the middle of two H.", "film's_making": "The film is modelled by 8 cubic, periodic and stoichiometric cells of 168 atoms, with no surface and no hydrogen of their own. A learned potential cooled each from a melt, at 10 K/ps from 1,900 to 700 K, in a swollen box that it then released, which left it less dense, with wider voids. r²SCAN relaxed the cells to zero pressure, though a cube keeps a shear stress of about 1 GPa, and aged them: it put a vacancy (neutral, and +2) or a proton at each O, or a hydride beside each metal atom, relaxed, undid that and relaxed again, and kept any form that was over 0.04 eV lower with no O–O or metal–metal bond. A wider search can still find lower ones. A sputtered or ALD film isn't made so, and its structure may differ.", "known_errors": "At 34 sites r²SCAN's search was repeated with twice the effort and another seed. Of their 50 lowest barriers, 37 stayed within 0.05 eV. The rest moved by a median of 24%, and three several-fold, mostly as the defect began in another form. At the full cutoff and with opposite finite differences, 12 hops' r²SCAN prefactors moved by 0.08 of a decade (root mean square; 20%), but the harmonic approximation itself wasn't tested. Converged again in cells eight times as large, in r²SCAN at the lower cutoff, 61 barriers moved by 0.10 eV (root mean square; 12% of their mean), and most where the defect rearranges the film widely. Nine more had saddles whose filled level lay over r²SCAN's conduction edge or within 0.3 eV of it, and at least four of those ionised. Even with their electrons kept at the defect, the nine fell by 25% on average (17% in HSE06 at those structures), and two by over 75%. At the same structures, 31 r²SCAN barriers differed in VASP by 0.05 eV (root mean square; 6%). Against the RPA at the same structures, 36 barriers of defects with H were on average 12% lower in r²SCAN, and 7 to 8% in HSE06 and DD-PBE0, while HISS's scattered by 12%. For 24 of bare vacancies, the root mean square difference was 5% in HSE06 and DD-PBE0, 10% in r²SCAN and 14% in HISS. ", "lab_check": "We found no measured barrier or rate that is known to be this defect's, so these values are unchecked. Models of films' anneals and transistors' drift that were built on like calculations have missed their tests against measurements.", "cell": {"atoms": "In24 Ga24 Zn24 O96", "side_Å": 12.94, "film's_density_g/cm³": 5.53}, "site": "cell 2, site 116 (In2GaZn), an O that was chosen at random, apart from its cell's others", "charges": [{"charge": "+2", "start": {"vacant_O_site_in_the_perfect_film": {"its_metals_(and_how_many_O_each_has)": "Zn at 1.82 Å (3 O), Ga at 1.90 Å (4 O), In at 2.21 Å (6 O), In at 2.49 Å (6 O)", "Bader_charge_e": -1.29, "electron's_potential_energy_over_the_mean_at_O_eV": -0.52}}, "search": "11 relaxations at neighbouring places, 26 NEBs and 24 saddles", "hops": [{"hop": "the vacancy moves", "saddles_on_the_way": 4, "at_the_highest": "a rearrangement on the way", "film's_change": {"furthest_move": "Zn by 3.13 Å", "move_over_0.5_Å": "3 Zn, 5 O and 1 Ga", "bonds_broken": "1 In–O, 5 Ga–O and 5 Zn–O", "bonds_made": "5 Ga–O and 3 Zn–O"}, "saddle": {"its_unstable_mode_moves_most": "O", "moving_O's_metals": "Ga at 1.89 Å (4 O), In at 2.22 Å (5 O), Zn at 2.24 Å (4 O), Zn at 2.43 Å (4 O)", "atoms_within_3.5_Å_of_the_moving_O_xyz": "O 0.00 0.00 0.00; Ga 0.75 -0.70 -1.58; In 0.80 0.75 1.93; Zn 0.36 2.11 -0.66; Zn -0.36 -2.36 0.45; Zn -2.32 0.59 -1.28; O 2.50 -0.51 -1.04; O -0.05 -2.43 -1.67; O -0.82 2.19 1.84; O -1.09 2.07 -1.93; O -2.96 0.80 0.50; O 1.57 -2.74 0.75; O 2.38 -0.71 2.21; O 0.36 -0.20 -3.30; Ga 3.02 -1.46 0.41; O 2.19 2.18 1.37; O 1.73 2.04 -2.24", "imaginary_wavenumber_cm⁻¹": 108}, "end": {"metals_about_the_emptied_site": "InGaZn2"}, "end_over_the_start_eV": {"r²SCAN": 0.89, "HSE06": 0.95, "DD-PBE0": 1.01, "HISS": 1.18, "HSE06, relaxed": 0.95}, "barrier_eV": {"r²SCAN": 1.53, "HSE06": 1.69, "DD-PBE0": 1.74, "HISS": 1.9, "HSE06, relaxed": 1.69}, "barrier's_range_across_methods": {"eV": 0.36, "percent_of_their_mean": 21}, "zero-point_change_eV": -0.08, "rates": {"100 °C": {"prefactor_THz": 53.0, "log10_of_the_rate_per_second": {"r²SCAN": -7.0, "HSE06": -9.1, "DD-PBE0": -9.8, "HISS": -11.9, "HSE06, relaxed": -9.1}, "range_in_decades": 4.9}, "250 °C": {"prefactor_THz": 39.0, "log10_of_the_rate_per_second": {"r²SCAN": -1.2, "HSE06": -2.7, "DD-PBE0": -3.2, "HISS": -4.7, "HSE06, relaxed": -2.7}, "range_in_decades": 3.5}, "400 °C": {"prefactor_THz": 34.0, "log10_of_the_rate_per_second": {"r²SCAN": 2.0, "HSE06": 0.9, "DD-PBE0": 0.5, "HISS": -0.7, "HSE06, relaxed": 0.9}, "range_in_decades": 2.7}}}, {"hop": "the vacancy moves", "saddles_on_the_way": 1, "film's_change": {"furthest_move": "O by 3.19 Å", "move_over_0.5_Å": "2 O, 2 Zn and 1 Ga", "bonds_broken": "1 Ga–O and 6 Zn–O", "bonds_made": "3 Ga–O and 3 Zn–O"}, "saddle": {"its_unstable_mode_moves_most": "O", "moving_O's_metals": "Zn at 1.77 Å (2 O), In at 2.03 Å (5 O)", "atoms_within_3.5_Å_of_the_moving_O_xyz": "O 0.00 0.00 0.00; Zn -1.31 -1.19 0.10; In 0.86 1.42 1.17; O 2.60 0.06 1.44; O 2.12 -2.10 -0.17; O 2.42 0.46 -1.75; O -2.77 1.33 -0.40; Ga 3.05 -0.53 -0.33; O -0.71 2.91 0.98; Ga 1.38 -0.49 -2.88; Zn -2.10 1.20 -2.20; Zn 0.84 2.84 -1.60; O 0.26 -1.93 -2.84", "imaginary_wavenumber_cm⁻¹": 60}, "end": {"metals_about_the_emptied_site": "InGaZn2"}, "end_over_the_start_eV": {"r²SCAN": -0.2, "HSE06": -0.21, "DD-PBE0": -0.21, "HISS": -0.19, "HSE06, relaxed": -0.21}, "barrier_eV": {"r²SCAN": 1.79, "HSE06": 1.83, "DD-PBE0": 1.87, "HISS": 1.96, "HSE06, relaxed": 1.83}, "barrier's_range_across_methods": {"eV": 0.17, "percent_of_their_mean": 9}, "zero-point_change_eV": -0.03, "rates": {"100 °C": {"prefactor_THz": 98.0, "log10_of_the_rate_per_second": {"r²SCAN": -10.2, "HSE06": -10.7, "DD-PBE0": -11.3, "HISS": -12.4, "HSE06, relaxed": -10.7}, "range_in_decades": 2.3}, "250 °C": {"prefactor_THz": 94.0, "log10_of_the_rate_per_second": {"r²SCAN": -3.2, "HSE06": -3.6, "DD-PBE0": -4.1, "HISS": -4.9, "HSE06, relaxed": -3.6}, "range_in_decades": 1.6}, "400 °C": {"prefactor_THz": 92.0, "log10_of_the_rate_per_second": {"r²SCAN": 0.6, "HSE06": 0.3, "DD-PBE0": 0.0, "HISS": -0.7, "HSE06, relaxed": 0.3}, "range_in_decades": 1.3}}}, {"hop": "the vacancy moves", "saddles_on_the_way": 4, "film's_change": {"furthest_move": "O by 2.60 Å", "move_over_0.5_Å": "3 O, 2 Zn and 2 Ga", "bonds_broken": "1 In–O and 4 Zn–O", "bonds_made": "1 In–O, 2 Ga–O and 3 Zn–O"}, "saddle": {"its_unstable_mode_moves_most": "O", "moving_O's_metals": "Ga at 1.77 Å (3 O), In at 2.04 Å (5 O), Zn at 2.45 Å (4 O)", "atoms_within_3.5_Å_of_the_moving_O_xyz": "O 0.00 0.00 0.00; Ga -0.77 1.49 0.55; In 1.49 -0.45 -1.32; Zn -1.33 -0.99 -1.82; O 0.08 -2.27 -1.18; Zn 0.86 -1.10 2.22; O -2.48 -1.45 -0.27; O -2.11 1.12 1.64; Ga -1.21 -2.67 0.29; O -0.67 -2.18 1.95; O -0.18 3.05 -0.08; O 1.82 1.62 -1.96; O 0.43 0.28 3.43", "imaginary_wavenumber_cm⁻¹": 179}, "end": {"metals_about_the_emptied_site": "InGaZn"}, "end_over_the_start_eV": {"r²SCAN": 0.06, "HSE06": 0.09, "DD-PBE0": 0.1, "HISS": 0.18, "HSE06, relaxed": 0.07}, "barrier_eV": {"r²SCAN": 1.93, "HSE06": 1.97, "DD-PBE0": 1.97, "HISS": 2.03, "HSE06, relaxed": 1.97}, "barrier's_range_across_methods": {"eV": 0.1, "percent_of_their_mean": 5}, "zero-point_change_eV": 0.01, "rates": {"100 °C": {"prefactor_THz": 2.1, "log10_of_the_rate_per_second": {"r²SCAN": -13.7, "HSE06": -14.3, "DD-PBE0": -14.3, "HISS": -15.1, "HSE06, relaxed": -14.3}, "range_in_decades": 1.4}, "250 °C": {"prefactor_THz": 2.3, "log10_of_the_rate_per_second": {"r²SCAN": -6.2, "HSE06": -6.6, "DD-PBE0": -6.7, "HISS": -7.2, "HSE06, relaxed": -6.6}, "range_in_decades": 1.0}, "400 °C": {"prefactor_THz": 2.4, "log10_of_the_rate_per_second": {"r²SCAN": -2.0, "HSE06": -2.4, "DD-PBE0": -2.4, "HISS": -2.8, "HSE06, relaxed": -2.4}, "range_in_decades": 0.8}}}]}, {"charge": "0", "start": {"vacant_O_site_in_the_perfect_film": {"its_metals_(and_how_many_O_each_has)": "Zn at 1.82 Å (3 O), Ga at 1.90 Å (4 O), In at 2.21 Å (6 O), In at 2.49 Å (6 O)", "Bader_charge_e": -1.29, "electron's_potential_energy_over_the_mean_at_O_eV": -0.52}, "trapped_electrons": {"in_a_bond_whose_level_is_mixed_with_r²SCAN's_highest_valence_state,_or_lies_under_it": "Ga with 3 O (and gains 0.53 e), Zn with 2 O (and gains 0.62 e)", "closest_of_those_metals": "Ga–Zn at 2.50 Å, against 3.25 in the perfect film"}}, "search": "12 relaxations at neighbouring places, 12 NEBs and 13 saddles", "ionising": "It can give electrons to the conduction band. In r²SCAN the lowest such way found has its top 1.34 eV over the start. That is only an upper bound, and has no rate, since the band lies well over its true edge at this k-point. That way is lower than any hop that was found at this charge, so in r²SCAN it would probably ionise first.", "hops": [{"hop": "the vacancy moves", "saddles_on_the_way": 1, "film's_change": {"furthest_move": "O by 2.91 Å", "move_over_0.5_Å": "2 O, 1 Ga and 1 Zn", "bonds_broken": "2 In–O and 2 Zn–O", "bonds_made": "1 In–O, 1 Ga–O and 2 Zn–O"}, "saddle": {"its_unstable_mode_moves_most": "O", "moving_O's_metals": "Ga at 1.87 Å (3 O), Zn at 2.00 Å (3 O), In at 2.01 Å (5 O)", "atoms_within_3.5_Å_of_the_moving_O_xyz": "O 0.00 0.00 0.00; Ga -1.05 1.46 0.52; Zn -1.58 -0.39 -1.16; In 1.72 -0.71 -0.77; O 0.64 -2.56 -0.59; O -2.16 -1.76 0.29; O -1.73 0.92 2.16; O 0.15 2.89 0.46; Ga -0.70 -2.79 0.72; O 2.26 1.36 -1.43; In 0.54 2.68 -1.73; O 1.69 -0.78 -2.86; O -0.26 -2.38 2.45", "imaginary_wavenumber_cm⁻¹": 110}, "end": {"trapped_electrons": {"of_the_highest_filled_level": "In with 4 O has 24% (and gains 0.71 e), Zn with 3 O has 22% (and gains 0.43 e)", "closest_of_those_metals": "In–Zn at 2.70 Å, against 3.47 in the perfect film"}, "metals_about_the_emptied_site": "InGaZn"}, "end_over_the_start_eV": {"r²SCAN": -0.1, "HSE06": -0.07, "DD-PBE0": -0.03, "HISS": 0.1, "HSE06, relaxed": -0.08}, "barrier_eV": {"r²SCAN": 1.83, "HSE06": 1.95, "DD-PBE0": 2.01, "HISS": 2.14, "HSE06, relaxed": 1.94}, "barrier's_range_across_methods": {"eV": 0.31, "percent_of_their_mean": 16}, "zero-point_change_eV": -0.02, "rates": {"100 °C": {"prefactor_THz": 75.0, "log10_of_the_rate_per_second": {"HSE06": -12.4, "DD-PBE0": -13.2, "HISS": -15.0, "HSE06, relaxed": -12.3}, "range_in_decades": 2.7}, "250 °C": {"prefactor_THz": 75.0, "log10_of_the_rate_per_second": {"HSE06": -4.9, "DD-PBE0": -5.4, "HISS": -6.7, "HSE06, relaxed": -4.8}, "range_in_decades": 1.9}, "400 °C": {"prefactor_THz": 76.0, "log10_of_the_rate_per_second": {"HSE06": -0.7, "DD-PBE0": -1.1, "HISS": -2.1, "HSE06, relaxed": -0.6}, "range_in_decades": 1.5}}, "notes": ["At the saddle, in r²SCAN, the highest filled level lies over the conduction edge or within 0.3 eV of it, so in a larger cell the band may take its electrons."]}]}], "note_on_the_runs": "A run of rough relaxations has up to four, with the time of all and the steps of the longest.", "run_times": ["rough r²SCAN relaxations of a search, in our DFT code, 6 runs (167 atoms): 254 to 487 s each on 8 vCPUs (AMD EPYC).", "rough r²SCAN bands, with their saddles and descents, in our DFT code, 38 runs (167 atoms): 102 to 1,673 s each on 8 vCPUs (AMD EPYC).", "r²SCAN saddle search and single point, in our DFT code, 5 runs (167 atoms): 274 to 362 s each on 8 vCPUs (AMD EPYC).", "single points in HSE06, DD-PBE0, HISS, with the search for lower states, in our DFT code, 8 runs (167 atoms): 36 to 105 s each on one H200.", "HSE06 saddle search and single point, in our DFT code, 4 runs (167 atoms): 25 to 42 s each on one H200.", "r²SCAN relaxation and single point, in our DFT code, 4 runs (167 atoms): 223 to 492 s each on 8 vCPUs (AMD EPYC, Intel Xeon).", "HSE06 relaxation and single point, in our DFT code, 4 runs (167 atoms): 20 to 34 s each on one H200.", "the whole cell's rough r²SCAN force constants, by finite differences, in our DFT code, 6 runs (167 atoms): 156 to 195 s each on one H200.", "the whole cell's rough r²SCAN force constants, by finite differences, in our DFT code (167 atoms): 178 s on one H100.", "single points in r²SCAN, HSE06, DD-PBE0, HISS, with the search for lower states, in our DFT code, 2 runs (167 atoms): 42 s each on one H100."]}